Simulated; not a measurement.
{"formula": "LiBa3TcO6", "space_group": "C2/c", "property": "orbital make-up of the electronic states", "method": {"name": "r²SCAN, with Löwdin's projections of the states", "program": "our DFT code", "known_error": "In our tests on 61 crystals, our DFT code and VASP agreed within 0.05 eV on a centre and 1 point on a share nine times in ten, but another choice of orbitals often changes a share by 10 to 60% of itself, and typically moves a centre by 0.1 eV, or by 0.3 for an early metal's d and 0.7 for a metal's p."}, "notes": ["Our DFT code projects the states on free atoms' orbitals, made orthogonal by Löwdin's method, and our own script averages over energy, so counts and shares are approximate.", "A shell's centre is the mean energy of the middle 80% of its filled states, over all its element's atoms, and its marks are the means around their 10% and 90% points. Its count includes its share of the bonds, so a formally empty shell has one too.", "What a shell has below the lowest energy that is counted, as in the 2s bands of N, O and F, is left out, so its count can be short.", "Energies are from the valence-band top, and states are counted down to −12 eV, or −17 for Ba 5p. A shell may have gaps between its marks, so its centre is a mean and needn't be a level. Weight in a distant band can pull a mark far out, and the centre too.", "The shares of the highest filled and the lowest empty state are means over any states that are degenerate with them. Those within 0.3 eV can differ, since a flatter band nearby can outweigh that state.", "The rest of the states lies in shells that aren't named, such as most elements' outer s, or in no orbital, as between the atoms. Most metals' empty p shells aren't projected on, so their neighbours' counts and shares take in part of that weight.", "The empty d shell of Ba is projected on for the shares, and not for the counts.", "The d shell of Ba is wide enough to take in part of the neighbours' states, so its weight in the filled states can be too high.", "These states are calculated without spin–orbit coupling, which would split Ba 5p.", "The remaining notes are on the crystal's structure and ground state.", "r²SCAN can choose the wrong magnetic order, or give one to a crystal that really has none."], "caution": "The crystal's structure or ground state is in some doubt; see the notes after the results.", "values": {"filled_shells": {"Ba 5p": {"electrons_per_atom": 5.8, "centre_eV": -12.18, "lower_mark_eV": -12.6, "upper_mark_eV": -10.9}, "Tc 4d": {"electrons_per_atom": 4.5, "centre_eV": -4.31, "lower_mark_eV": -5.7, "upper_mark_eV": -0.3}, "O 2p": {"electrons_per_atom": 5.1, "centre_eV": -3.15, "lower_mark_eV": -5.2, "upper_mark_eV": -1.9}}, "shares_within_0.3_eV_of_the_valence_band_top_percent": {"Tc 4d": 51, "O 2p": 41, "Ba 5d": 4, "the rest": 4}, "shares_within_0.3_eV_of_the_conduction_band_bottom_percent": {"Tc 4d": 55, "O 2p": 36, "Ba 5d": 5, "the rest": 3}, "shares_of_the_highest_filled_state_percent": {"Tc 4d": 49, "O 2p": 46, "Ba 5d": 2, "the rest": 2}, "shares_of_the_lowest_empty_state_percent": {"Tc 4d": 57, "O 2p": 31, "Ba 5d": 8, "the rest": 4}, "other_spins_edge_below_the_valence_band_top_eV": 1.62, "other_spins_edge_above_the_conduction_band_bottom_eV": 0.72, "top_and_bottom_have_opposite_spins": false}, "structure": {"cell": {"a": 9.764, "b": 10.202, "c": 6.924, "beta": 95.08}, "sites": [["Li", "4e", 0, 0.7392, 0.25], ["Ba", "4e", 0, 0.1074, 0.25], ["Ba", "8f", 0.1742, 0.4289, 0.3917], ["Tc", "4c", 0.25, 0.25, 0], ["O", "8f", 0.067, 0.3399, 0.0325], ["O", "8f", 0.1428, 0.0951, 0.9136], ["O", "8f", 0.2347, 0.3136, 0.7334]], "relaxed_in": "r²SCAN", "starting_structure": "a guess, made by putting other elements into another crystal's structure, and relaxing or resizing it with learned potentials"}, "ground_state": {"method": "r²SCAN", "program": "our DFT code", "energy_above_hull_meV_per_atom": 4, "magnetic_order": "ferromagnetic", "kind_of_order_is_decided_in_this_method": false}, "notes_on_the_results": {"notes": ["The highest energy at which Ba 5p holds most of the states is −11.65 eV, and the next band begins 5.70 eV above that.", "The remaining notes are on the crystal's structure and ground state.", "The crystal's relaxation began in space group R-3c with 22 atoms in the primitive cell, and didn't keep that symmetry.", "Without a U, the gap in r²SCAN of a compound with moments on an open d shell can be several times too narrow."]}, "run_times": {"this_property": ["Our DFT code, r²SCAN single point with density of states, 2 runs (44 atoms, 45 k-points, 288-point k-mesh for the density of states, spin-polarised): 7.8 to 8.3 min each on 16 vCPUs (AMD EPYC).", "Of these, the runs added for the analysis of the shells (methods run: r²SCAN) used 2.2 vCPU-hours.", "Of these, the runs added for the analysis of the band edges (methods run: r²SCAN) used 2.1 vCPU-hours.", "A calculation may also rest on runs that weren't added for it."]}}